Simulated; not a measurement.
{"formula": "NaSiON", "space_group": "Pca2_1", "property": "band gap", "method": {"name": "HSE06, without phonons or spin–orbit coupling, but for the values that name the coupling", "program": "dft", "known_error": "In our tests on crystals other than halides to which it gave 4 to 6 eV, HSE06 missed 14 measured band gaps by 0.4 eV on average, nearly always too narrow, and 28 edges of absorption by as much, either way."}, "values": {"band_gap_eV": 5.64, "gap_type": "direct", "valence_top_at": "Γ", "conduction_bottom_at": "Γ", "least_direct_gap_eV": 5.64, "band_gap_with_spin_orbit_eV": 5.64}, "structure": {"cell": {"a": 5.331, "b": 7.177, "c": 4.813}, "sites": [["Na", "4a", 0.0593, 0.1318, 0], ["Si", "4a", 0.0866, 0.6045, 0.0377], ["O", "4a", 0.0026, 0.8171, 0.9895], ["N", "4a", 0.1203, 0.5565, 0.3915]], "relaxed_in": "r²SCAN", "starting_structure": "a guess, made by putting other elements into another crystal's structure, and relaxing or resizing it with learned potentials"}, "ground_state": {"method": "r²SCAN", "program": "dft", "energy_above_hull_meV_per_atom": 0, "band_gap_eV": 4.74, "magnetic_order": "none"}, "notes_on_the_results": {"notes": ["Spin–orbit coupling doesn't change the gap in r²SCAN on this structure, and so is taken not to change HSE06's."]}, "run_times": {"this_property": ["HSE06 single point with band energies (16 atoms, 36 k-points, bands at 4 k-points): 15 s on 16 vCPUs (Intel Xeon).", "r²SCAN+SOC single point with band energies (16 atoms, 72 k-points, with a search for the band edges over many further k-points): 50 s on 16 vCPUs (Intel Xeon).", "Together these used 17 vCPU-minutes.", "Of these, the runs added for a study of the band edges with spin–orbit coupling (methods run: r²SCAN+SOC) used 13 vCPU-minutes.", "A calculation may also rest on runs that weren't added for it."]}}